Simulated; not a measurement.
{"formula": "Sr2PdSn2O8", "space_group": "C2/m", "property": "orbital make-up of the electronic states", "method": {"name": "r²SCAN, with Löwdin's projections of the states", "program": "our DFT code", "known_error": "In our tests on 61 crystals, our DFT code and VASP agreed within 0.05 eV on a centre and 1 point on a share nine times in ten, but another choice of orbitals often changes a share by 10 to 60% of itself, and typically moves a centre by 0.1 eV, or by 0.3 for an early metal's d and 0.7 for a metal's p."}, "notes": ["Our DFT code projects the states on free atoms' orbitals, made orthogonal by Löwdin's method, and our own script averages over energy, so counts and shares are approximate.", "A shell's centre is the mean energy of the middle 80% of its filled states, over all its element's atoms, and its marks are the means around their 10% and 90% points. Its count includes its share of the bonds, so a formally empty shell has one too.", "What a shell has below the lowest energy that is counted, as in the 2s bands of N, O and F, is left out, so its count can be short.", "Energies are from the valence-band top, and states are counted down to −12 eV, or −17 for Sn 5s. A shell may have gaps between its marks, so its centre is a mean and needn't be a level. Weight in a distant band can pull a mark far out, and the centre too.", "The shares of the highest filled and the lowest empty state are means over any states that are degenerate with them. Those within 0.3 eV can differ, since a flatter band nearby can outweigh that state.", "The rest of the states lies in shells that aren't named, such as most elements' outer s, or in no orbital, as between the atoms. Most metals' empty p shells aren't projected on, so their neighbours' counts and shares take in part of that weight.", "The empty d shell of Sr is projected on for the shares, and not for the counts.", "The d shell of Sr is wide enough to take in part of the neighbours' states, so its weight in the filled states can be too high.", "These states are calculated without spin–orbit coupling, which would split Sn 5p.", "The remaining notes are on the crystal's structure and ground state.", "The gap of an oxide of Zn, Cd, In or tetravalent Sn in r²SCAN is often half the real one."], "structure": {"cell": {"a": 11.816, "b": 6.421, "c": 5.283, "beta": 109.82}, "sites": [["Sr", "4i", 0.2807, 0, 0.8412], ["Pd", "2a", 0, 0, 0], ["Sn", "4h", 0, 0.2597, 0.5], ["O", "4i", 0.0944, 0, 0.3967], ["O", "4i", 0.3891, 0, 0.5224], ["O", "8j", 0.1002, 0.2134, 0.8951]], "relaxed_in": "r²SCAN", "starting_structure": "a guess, made by putting other elements into another crystal's structure, and relaxing or resizing it with learned potentials"}, "values": {"filled_shells": {"Pd 4d": {"electrons_per_atom": 7.8, "centre_eV": -3.22, "lower_mark_eV": -5.4, "upper_mark_eV": -0.3}, "Sn 5s": {"electrons_per_atom": 0.7, "centre_eV": -5.99, "lower_mark_eV": -6.8, "upper_mark_eV": -3.4}, "Sn 5p": {"electrons_per_atom": 0.9, "centre_eV": -3.5, "lower_mark_eV": -5.1, "upper_mark_eV": -1.6}, "O 2p": {"electrons_per_atom": 5.0, "centre_eV": -2.15, "lower_mark_eV": -5.0, "upper_mark_eV": -0.6}}, "shares_within_0.3_eV_of_the_valence_band_top_percent": {"O 2p": 61, "Pd 4d": 33, "Sr 4d": 2, "Sn 5p": 1, "the rest": 3}, "shares_within_0.3_eV_of_the_conduction_band_bottom_percent": {"O 2p": 46, "Pd 4d": 42, "Sr 4d": 3, "Sn 5p": 1, "the rest": 8}, "shares_of_the_highest_filled_state_percent": {"O 2p": 60, "Pd 4d": 35, "Sr 4d": 1, "Sn 5p": 1, "the rest": 3}, "shares_of_the_lowest_empty_state_percent": {"Pd 4d": 43, "O 2p": 41, "Sr 4d": 4, "Sn 5p": 2, "the rest": 10}}, "ground_state": {"method": "r²SCAN", "program": "our DFT code", "energy_above_hull_meV_per_atom": 0, "magnetic_order": "none"}, "run_times": {"this_property": ["Our DFT code, r²SCAN single point with density of states, 2 runs (13 atoms, 5×5×5 k-mesh, 1,100-point k-mesh for the density of states): 23 to 25 s each on 16 vCPUs (AMD EPYC).", "Of these, the runs added for the analysis of the shells (methods run: r²SCAN) used 6.7 vCPU-minutes.", "Of these, the runs added for the analysis of the band edges (methods run: r²SCAN) used 6.1 vCPU-minutes.", "A calculation may also rest on runs that weren't added for it."]}}